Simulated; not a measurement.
{"formula": "La21Co8Sn7C12", "space_group": "Fm-3m", "property": "orbital make-up of the electronic states", "method": {"name": "r²SCAN, with Löwdin's projections of the states", "program": "our DFT code", "known_error": "In our tests on 61 crystals, our DFT code and VASP agreed within 0.05 eV on a centre and 1 point on a share nine times in ten, but another choice of orbitals often changes a share by 10 to 60% of itself, and typically moves a centre by 0.1 eV, or by 0.3 for an early metal's d and 0.7 for a metal's p."}, "notes": ["Our DFT code projects the states on free atoms' orbitals, made orthogonal by Löwdin's method, and our own script averages over energy, so counts and shares are approximate.", "A shell's centre is the mean energy of the middle 80% of its filled states, over all its element's atoms, and its marks are the means around their 10% and 90% points. Its count includes its share of the bonds, so a formally empty shell has one too.", "Energies are from the Fermi level, and states are counted down to −12 eV, or −17 for La 5d, Sn 5s, Sn 5p and C 2p. A shell may have gaps between its marks, so its centre is a mean and needn't be a level. Weight in a distant band can pull a mark far out, and the centre too.", "Densities of states are of both spins, and are converged to about 5%, except beside narrow peaks and in dips. Those at the Fermi level are averaged over about 0.1 eV, so beside a steep edge they take in its tail.", "The rest of the states lies in shells that aren't named, such as most elements' outer s, or in no orbital, as between the atoms. Most metals' empty p shells aren't projected on, so their neighbours' counts and shares take in part of that weight.", "The d shell of La is wide enough to take in part of the neighbours' states, so its weight in the filled states and at the Fermi level can be too high.", "The f shell of La is empty in the free atom, so its count is mixed in from other states, and its weight in the filled states and at the Fermi level depends much on the projection.", "These states are calculated without spin–orbit coupling, which would split Sn 5p."], "caution": "The crystal's structure or ground state is in some doubt; see the notes after the results.", "values": {"filled_shells": {"La 5d": {"electrons_per_atom": 2.0, "centre_eV": -2.07, "lower_mark_eV": null, "upper_mark_eV": -0.4}, "La 4f": {"electrons_per_atom": 0.2, "centre_eV": -1.62, "lower_mark_eV": -5.4, "upper_mark_eV": -0.3}, "Co 3d": {"electrons_per_atom": 7.7, "centre_eV": -2.39, "lower_mark_eV": -4.4, "upper_mark_eV": -0.8}, "Sn 5s": {"electrons_per_atom": 1.4, "centre_eV": -6.75, "lower_mark_eV": -7.1, "upper_mark_eV": -5.9}, "Sn 5p": {"electrons_per_atom": 3.2, "centre_eV": -1.31, "lower_mark_eV": -2.2, "upper_mark_eV": -0.5}, "C 2p": {"electrons_per_atom": 3.2, "centre_eV": -3.31, "lower_mark_eV": -5.0, "upper_mark_eV": -1.0}}, "states_at_the_fermi_level_per_eV_per_atom": 0.51, "mean_states_per_eV_per_atom_in_ranges_from_the_fermi_level": {"−1.5 to 0 eV": 0.96, "−0.3 to 0 eV": 0.5, "0 to 0.3 eV": 0.61, "0 to 1.5 eV": 0.75}, "shares_at_the_fermi_level_percent": {"La 5d": 49, "Co 3d": 20, "C 2p": 9, "Sn 5p": 7, "La 4f": 6, "the rest": 8}, "states_at_the_fermi_level_per_eV_per_atom_of_its_element": {"La 5d": 0.57, "La 4f": 0.072, "Co 3d": 0.62, "Sn 5s": 0.007, "Sn 5p": 0.25, "C 2p": 0.19}}, "structure": {"cell": {"a": 16.461}, "sites": [["La", "4a", 0, 0, 0], ["La", "32f", 0.1349, 0.1349, 0.1349], ["La", "48i", 0.5, 0.1694, 0.1694], ["Co", "32f", 0.3071, 0.3071, 0.3071], ["Sn", "4b", 0.5, 0.5, 0.5], ["Sn", "24e", 0.2099, 0, 0], ["C", "48g", 0.1137, 0.25, 0.25]], "relaxed_in": "r²SCAN", "starting_structure": "a guess, made by putting other elements into another crystal's structure, and relaxing or resizing it with learned potentials"}, "ground_state": {"method": "r²SCAN", "program": "our DFT code", "energy_above_hull_meV_per_atom": 0, "magnetic_order": "ferromagnetic"}, "notes_on_the_results": {"notes": ["Part of La 5d lies far down, among the s bands, which pull its lower mark down to −7.2 eV, so that isn't given as a value.", "Within 1.5 eV of the Fermi level the density of states, per eV and atom and averaged over about 0.1 eV, is highest (1.56) at −1.25 eV. It stays above half of that from −1.98 to −0.63 eV, which reaches beyond those 1.5 eV. Within 1.5 eV of the Fermi level it is lowest (0.44) at +0.75 eV.", "The remaining notes are on the crystal's structure and ground state.", "DFT often gives a metal weak moments that the real one lacks, so this one's may not be real."]}, "run_times": {"this_property": ["Our DFT code, r²SCAN single point with density of states (48 atoms, 4×4×4 k-mesh, 7×7×7 k-mesh for the density of states, spin-polarised): 8.5 min on 16 vCPUs (Intel Xeon)."]}}